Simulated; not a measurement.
{"formula": "Ti4Sn(PO4)6", "space_group": "R-3", "property": "band gap", "method": {"name": "HSE06, without phonons or spin–orbit coupling, but for the values that name the coupling", "program": "dft", "known_error": "In our tests on 25 oxides of early transition metals to which it gave 2 to 4 eV, HSE06 missed the measured gap, mostly an edge of absorption, by 0.4 eV on average, and was usually too wide."}, "notes": ["HSE06's band edges were sought on its k-mesh, at points where the ground state's bands lie at or near their edges, and where its own levels pointed to a narrower gap. So a place that symmetry doesn't fix is usually taken from those bands, and is only rough.", "The change that spin–orbit coupling makes to the gap is from HSE06 made self-consistent with it.", "Coordinates of k are in the reciprocal axes of the conventional cell."], "structure": {"cell": {"a": 8.359, "c": 22.544}, "sites": [["Ti", "6c", 0, 0, 0.1492], ["Ti", "6c", 0, 0, 0.3555], ["Sn", "3a", 0, 0, 0], ["P", "18f", 0.0037, 0.2856, 0.7479], ["O", "18f", 0.0102, 0.1855, 0.09], ["O", "18f", 0.0118, 0.8172, 0.194], ["O", "18f", 0.0684, 0.2169, 0.4013], ["O", "18f", 0.0729, 0.2158, 0.697]], "relaxed_in": "r²SCAN", "starting_structure": "a guess, made by putting other elements into another crystal's structure, and relaxing or resizing it with learned potentials"}, "values": {"band_gap_eV": 3.94, "gap_type": "indirect, but nearly direct", "valence_top_at": "zone-boundary point k = (0, 0, 1.5)", "conduction_bottom_at": "near k = (0.63, −0.47, 0.55)", "least_direct_gap_eV": 3.97, "least_direct_gap_at": "zone-boundary point k = (0, 0, 1.5)", "band_gap_with_spin_orbit_eV": 3.94, "least_direct_gap_with_spin_orbit_eV": 3.96}, "ground_state": {"method": "r²SCAN", "program": "dft", "energy_above_hull_meV_per_atom": 0, "band_gap_eV": 2.9, "band_gap_with_spin_orbit_eV": 2.9, "magnetic_order": "none"}, "run_times": {"this_property": ["HSE06 single point with band energies, 2 runs (35 atoms): 28 s (2×2×2 k-mesh, bands at 1 k-point) and 58 s (25 k-points, bands at 4 k-points) on 16 vCPUs (AMD EPYC).", "HSE06+SOC single point with band energies (35 atoms, 2×2×2 k-mesh, bands at 1 k-point): 94 s on 32 vCPUs (AMD EPYC).", "Together these used 73 vCPU-minutes."]}}